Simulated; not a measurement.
{"subject": "Diffusion of Cu along the coincidence interface of Rh(111) with N-terminated TiN(111)", "series": ["Solutes and the host's own atoms diffusing along the coincidence interface of Rh(111) with N-terminated TiN(111), in which the moving element changes", "Diffusion of Cu along interfaces of Rh (fcc), in which the liner or cap changes"], "method": "Plane-wave PAW r²SCAN, at a cutoff of 510 eV, with no spin–orbit coupling, zero-point energy, tunnelling or entropy. The periodic cell has 187 sites and one defect, 10.7 Å from its images. Its size is fixed, as are the atoms at its second interface, 12.7 Å away through the Rh and 9.0 Å on the other side. The perfect crystal's cell has 108 sites, and meshes that are about as dense. A learned potential proposed the defect's forms and the hops between them, some of several atoms at once, from 4.5 Å into the Rh, where heights are negative, to 1.0 Å beyond the interface. The guest wasn't tried on the sites of the TiN or inside that, where it may lie lower. An optimiser of ours then relaxed on r²SCAN's forces the forms that might be lowest, and the forms and saddles of the lowest routes, aiming at 0.03 eV/Å, on 4 k-points and with a Gaussian smearing of 0.25 eV. Those runs had no spin. It passed by those of the host's hops that the potential, corrected by the case's DFT results, put about 0.3 eV or more under their route's top. Hops in which atoms pass from site to site in a ring round the cell were left out. Each relaxed hop was traced from end to end, in steps that move no atom by more than about 1 Å, so a short one may have no points but its ends and its top. No frequencies were calculated. Each energy is a single point on 25 k-points, with a search for lower electronic states, extrapolated from a smearing of 0.15 eV. There the program solves a few k-points and interpolates to the rest, and the search's trials take a coarser mesh. The other methods are such single points on r²SCAN's deciding structures, on 25 k-points, scaled to their own volume of Rh: PBEsol (480 eV, lengths × 0.9943) and RPBE (480 eV, lengths × 1.0142). Lengths, charges and moments are r²SCAN's. A route is a chain of hops that carries Cu on without end, at least partly along the named direction, and its migration barrier is its highest point over that defect's lowest form. A guest and its vacancy or extra atom travel together, within about half the cell's width, so routes on which they part are left out. Each activation energy counts from the lowest state in its own cell, so where the interface binds the mover it can have a higher one than the crystal and still carry more. An activation energy adds the cost of forming that defect from the lowest state of Cu in the same cell, with the host's atoms taken from or given to the perfect crystal.", "known_errors": "In random cases without a gap, a second search, twice as hard and on another potential, changed the easiest direction's value by 0.03 eV on average (2% of the mean value), and by over 0.1 eV in 4 of 32, and the other direction's by 0.02 eV on average (1% of the mean value), and by over 0.1 eV in 3 of 32. In tests, mostly of metals' grain boundaries, a new search in a cell of about twice the area changed the easiest direction's value by 0.15 eV on average (8% of the mean value), and by over 0.1 eV in 7 of 12, and the other direction's by 0.13 eV on average (6% of the mean value), and by over 0.1 eV in 3 of 11. One ordered boundary or interface at 0 K isn't a real one, which is more disordered and has many routes.", "lab_check": "This sort missed its lab check, of activation energies along wires' interfaces. Differences between liners or caps were off by 0.39 eV, or 128% of their measured size. Real liners and caps are often amorphous, and ours are crystals.", "clean_interface": {"method": "r²SCAN", "surface_cells_of_wire_and_partner": [16, 13], "angle_between_their_shortest_lattice_vectors_deg": 13.9, "wire_strain_percent": 0, "partner_principal_strains_percent": [-0.4, -0.4], "wire_thickness_A": 12.7, "partner_thickness_A": 8.9, "wire_atoms_in_a_full_layer": 16, "wire_atoms_added_at_the_interface": 0, "wires_outer_layers": [{"atoms": 16, "spacing_from_the_partners_first_layer_A": 1.83}], "pairs_across_the_interface": {"Rh-N": {"shortest_A": 1.98, "within_2.56_A": {"pairs_per_nm2": 19.0, "mean_A": 2.12}}, "Rh-Ti": {"shortest_A": 2.86, "within_3.62_A": {"pairs_per_nm2": 33.0, "mean_A": 3.22}}}, "work_of_separation_J_m2": 2.13, "work_of_parting_one_layer_within_the_wire_J_m2": 4.41, "found_by": "learned potentials' searches over translations and the number of the wire's atoms, with the lowest forms relaxed in r²SCAN. The orientation and termination were chosen, and the interface was kept sharp."}, "in_the_perfect_crystal": [{"defect": "Cu on a site", "searched": {"PET-MAD": {"starts": 5, "forms": 1}, "r²SCAN": {"forms": 1}}, "forms": [{"form": "A", "Cu": {"neighbours_A": {"Rh": [2.68, 2.68, 2.68, 2.68, 2.68, 2.68, 2.68, 2.68, 2.68, 2.68, 2.68, 2.68]}, "next_atom_beyond_those_A": 3.79, "Voronoi_volume_A3": 13.6, "from_the_nearest_Rh_site_A": 0.0, "Bader_charge_e": 0.24}, "over_the_lowest_form_eV": {"r²SCAN": 0.0}}], "lowest_form_over_the_lowest_state_of_Cu_here_eV": {"r²SCAN": 0.0, "PBEsol": 0.0, "RPBE": 0.0}}, {"defect": "Cu in place of Rh, with one Rh vacancy", "searched": {"PET-MAD": {"starts": 20, "forms": 4, "paths": 6}, "r²SCAN": {"forms": 4, "paths": 2}}, "forms": [{"form": "A", "Cu": {"neighbours_A": {"Rh": [2.67, 2.67, 2.68, 2.68, 2.68, 2.68, 2.68, 2.68, 2.69, 2.69, 2.7, 2.7]}, "next_atom_beyond_those_A": 3.79, "Voronoi_volume_A3": 13.6, "from_the_nearest_Rh_site_A": 0.01, "Bader_charge_e": 0.24}, "emptiest_Rh_site_before_it_was_emptied": {"neighbours_A": {"Rh": [2.69, 2.69, 2.69, 2.69, 2.69, 2.69, 2.69, 2.69, 2.69, 2.69, 2.69, 2.69]}, "next_atom_beyond_those_A": 3.8, "Voronoi_volume_A3": 13.7}, "nearest_atom_to_that_site_now_A": 2.64, "Cu_to_that_A": 4.65, "over_the_lowest_form_eV": {"r²SCAN": 0.0}}, {"form": "B", "Cu": {"neighbours_A": {"Rh": [2.67, 2.67, 2.67, 2.68, 2.68, 2.68, 2.68, 2.68, 2.68, 2.68, 2.7, 2.72]}, "next_atom_beyond_those_A": 3.79, "Voronoi_volume_A3": 13.7, "from_the_nearest_Rh_site_A": 0.01, "Bader_charge_e": 0.25}, "emptiest_Rh_site_before_it_was_emptied": {"neighbours_A": {"Rh": [2.69, 2.69, 2.69, 2.69, 2.69, 2.69, 2.69, 2.69, 2.69, 2.69, 2.69, 2.69]}, "next_atom_beyond_those_A": 3.8, "Voronoi_volume_A3": 13.7}, "nearest_atom_to_that_site_now_A": 2.64, "Cu_to_that_A": 5.37, "over_the_lowest_form_eV": {"r²SCAN": 0.02}}, {"form": "C", "Cu": {"neighbours_A": {"Rh": [2.64, 2.64, 2.64, 2.64, 2.67, 2.67, 2.7, 2.7, 2.7, 2.7, 2.73]}, "next_atom_beyond_those_A": 3.72, "Voronoi_volume_A3": 14.6, "from_the_nearest_Rh_site_A": 0.05, "Bader_charge_e": 0.23}, "emptiest_Rh_site_before_it_was_emptied": {"neighbours_A": {"Rh": [2.69, 2.69, 2.69, 2.69, 2.69, 2.69, 2.69, 2.69, 2.69, 2.69, 2.69, 2.69]}, "next_atom_beyond_those_A": 3.8, "Voronoi_volume_A3": 13.7}, "nearest_atom_to_that_site_now_A": 2.64, "Cu_to_that_A": 2.64, "over_the_lowest_form_eV": {"r²SCAN": 0.03}}, {"form": "D", "Cu": {"neighbours_A": {"Rh": [2.67, 2.67, 2.67, 2.67, 2.68, 2.68, 2.68, 2.68, 2.69, 2.69, 2.69, 2.69]}, "next_atom_beyond_those_A": 3.78, "Voronoi_volume_A3": 13.6, "from_the_nearest_Rh_site_A": 0.01, "Bader_charge_e": 0.23}, "emptiest_Rh_site_before_it_was_emptied": {"neighbours_A": {"Rh": [2.69, 2.69, 2.69, 2.69, 2.69, 2.69, 2.69, 2.69, 2.69, 2.69, 2.69, 2.69]}, "next_atom_beyond_those_A": 3.8, "Voronoi_volume_A3": 13.7}, "nearest_atom_to_that_site_now_A": 2.64, "Cu_to_that_A": 3.79, "over_the_lowest_form_eV": {"r²SCAN": 0.09}}], "lowest_form_over_the_lowest_state_of_Cu_here_eV": {"r²SCAN": 1.79, "PBEsol": 2.03, "RPBE": 1.68}, "main_hops": [{"hop": 1, "between_forms": ["C", "C"], "atoms_that_move_A": [["Cu", 2.58]], "Cu_at_the_top": {"neighbours_A": {"Rh": [2.41, 2.41, 2.41, 2.42]}, "next_atom_beyond_those_A": 2.93, "Voronoi_volume_A3": 16.9, "Bader_charge_e": 0.28}, "top_over_its_two_ends_eV": {"r²SCAN": [0.89, 0.89]}, "top_over_the_lowest_form_eV": {"r²SCAN": 0.92}}, {"hop": 2, "between_forms": ["C", "C"], "atoms_that_move_A": [["Rh", 2.62]], "Rh_at_the_top": {"neighbours_A": {"Cu": [2.42], "Rh": [2.43, 2.47, 2.5, 2.83, 2.83, 2.99, 2.99]}, "next_atom_beyond_those_A": 3.45, "Voronoi_volume_A3": 17.1, "Bader_charge_e": 0.04}, "top_over_its_two_ends_eV": {"r²SCAN": [1.63, 1.63]}, "top_over_the_lowest_form_eV": {"r²SCAN": 1.65}}], "lowest_route_in_any_direction": {"hops_in_a_repeat": 4, "repeat_A": 2.69, "highest_hop": 2, "migration_barrier_eV": {"r²SCAN": 1.65, "PBEsol": 1.76, "RPBE": 1.54}}}, {"defect": "Cu as an interstitial, or on a site beside an interstitial Rh atom", "not_calculated": "The learned potential put this defect's forms, and any routes that it found, over 1 eV above another's."}], "at_the_interface": [{"defect": "Cu on a site", "searched": {"PET-MAD": {"starts": 28, "forms": 12}, "r²SCAN": {"forms": 4}}, "forms": [{"form": "A", "Cu": {"height_A": -0.95, "neighbours_A": {"N": [2.22, 2.69, 2.76], "Rh": [2.56, 2.63, 2.64, 2.66, 2.66, 2.68, 2.71, 2.72, 2.74]}, "next_atom_beyond_those_A": 3.14, "Voronoi_volume_A3": 12.9, "from_the_nearest_Rh_site_A": 0.09, "Bader_charge_e": 0.4}, "over_the_lowest_form_eV": {"r²SCAN": 0.0}}], "lowest_form_over_the_lowest_state_of_Cu_here_eV": {"r²SCAN": 0.0, "PBEsol": 0.0, "RPBE": 0.0}}, {"defect": "Cu in place of Rh, with one Rh vacancy", "searched": {"PET-MAD": {"starts": 292, "forms": 267, "paths": 227}, "r²SCAN": {"forms": 20, "paths": 12, "further_tops_looked_at": 2}}, "forms": [{"form": "A", "Cu": {"height_A": -0.92, "neighbours_A": {"N": [2.3, 2.34], "Rh": [2.53, 2.55, 2.67, 2.67, 2.68, 2.68, 2.71, 2.76, 2.84]}, "next_atom_beyond_those_A": 2.91, "Voronoi_volume_A3": 12.8, "from_the_nearest_Rh_site_A": 0.07, "Bader_charge_e": 0.4}, "emptiest_Rh_site_before_it_was_emptied": {"height_A": -0.93, "neighbours_A": {"N": [2.14]}, "next_atom_beyond_those_A": 2.58, "Voronoi_volume_A3": 13.0}, "nearest_atom_to_that_site_now_A": 2.18, "Cu_to_that_A": 4.67, "over_the_lowest_form_eV": {"r²SCAN": 0.0}}, {"form": "B", "Cu": {"height_A": -0.9, "neighbours_A": {"N": [2.18, 2.63, 2.69], "Rh": [2.6, 2.6, 2.62, 2.64, 2.67, 2.69, 2.7, 2.77, 2.91], "Ti": [2.86]}, "next_atom_beyond_those_A": 3.63, "Voronoi_volume_A3": 12.8, "from_the_nearest_Rh_site_A": 0.09, "Bader_charge_e": 0.41}, "emptiest_Rh_site_before_it_was_emptied": {"height_A": -0.93, "neighbours_A": {"N": [2.14]}, "next_atom_beyond_those_A": 2.58, "Voronoi_volume_A3": 13.0}, "nearest_atom_to_that_site_now_A": 2.18, "Cu_to_that_A": 4.54, "over_the_lowest_form_eV": {"r²SCAN": 0.01}}, {"form": "C", "Cu": {"height_A": -0.92, "neighbours_A": {"N": [2.07]}, "next_atom_beyond_those_A": 2.55, "Voronoi_volume_A3": 13.7, "from_the_nearest_Rh_site_A": 0.01, "Bader_charge_e": 0.42}, "emptiest_Rh_site_before_it_was_emptied": {"height_A": -0.93, "neighbours_A": {"N": [2.14]}, "next_atom_beyond_those_A": 2.58, "Voronoi_volume_A3": 13.0}, "nearest_atom_to_that_site_now_A": 2.17, "Cu_to_that_A": 2.68, "over_the_lowest_form_eV": {"r²SCAN": 0.03}}, {"form": "D", "Cu": {"height_A": -0.9, "neighbours_A": {"N": [2.06]}, "next_atom_beyond_those_A": 2.58, "Voronoi_volume_A3": 13.9, "from_the_nearest_Rh_site_A": 0.08, "Bader_charge_e": 0.42}, "emptiest_Rh_site_before_it_was_emptied": {"height_A": -0.91, "neighbours_A": {"N": [2.13, 2.68, 2.76], "Rh": [2.61, 2.64, 2.66, 2.68, 2.68, 2.7, 2.71, 2.75, 2.81], "Ti": [2.86]}, "next_atom_beyond_those_A": 3.67, "Voronoi_volume_A3": 12.9}, "nearest_atom_to_that_site_now_A": 2.17, "Cu_to_that_A": 2.62, "over_the_lowest_form_eV": {"r²SCAN": 0.31}}, {"form": "E", "Cu": {"height_A": -0.9, "neighbours_A": {"N": [2.13, 2.58, 2.81], "Rh": [2.6, 2.64, 2.64, 2.64, 2.65, 2.69, 2.71, 2.9], "Ti": [2.84]}, "next_atom_beyond_those_A": 3.54, "Voronoi_volume_A3": 13.5, "from_the_nearest_Rh_site_A": 0.12, "Bader_charge_e": 0.42}, "emptiest_Rh_site_before_it_was_emptied": {"height_A": -0.91, "neighbours_A": {"N": [2.13, 2.68, 2.76], "Rh": [2.61, 2.64, 2.66, 2.68, 2.68, 2.7, 2.71, 2.75, 2.81], "Ti": [2.86]}, "next_atom_beyond_those_A": 3.67, "Voronoi_volume_A3": 12.9}, "nearest_atom_to_that_site_now_A": 2.18, "Cu_to_that_A": 2.55, "over_the_lowest_form_eV": {"r²SCAN": 0.39}}, {"form": "F", "Cu": {"height_A": -0.91, "neighbours_A": {"N": [1.97]}, "next_atom_beyond_those_A": 2.63, "Voronoi_volume_A3": 13.5, "from_the_nearest_Rh_site_A": 0.08, "Bader_charge_e": 0.4}, "emptiest_Rh_site_before_it_was_emptied": {"height_A": -0.91, "neighbours_A": {"N": [2.13, 2.68, 2.76], "Rh": [2.61, 2.64, 2.66, 2.68, 2.68, 2.7, 2.71, 2.75, 2.81], "Ti": [2.86]}, "next_atom_beyond_those_A": 3.67, "Voronoi_volume_A3": 12.9}, "nearest_atom_to_that_site_now_A": 2.17, "Cu_to_that_A": 2.73, "over_the_lowest_form_eV": {"r²SCAN": 0.54}}, {"form": "G", "Cu": {"height_A": -0.93, "neighbours_A": {"N": [2.3, 2.47, 2.65], "Rh": [2.53, 2.61, 2.63, 2.66, 2.67, 2.67, 2.72, 2.79], "Ti": [2.85]}, "next_atom_beyond_those_A": 3.67, "Voronoi_volume_A3": 13.5, "from_the_nearest_Rh_site_A": 0.23, "Bader_charge_e": 0.41}, "emptiest_Rh_site_before_it_was_emptied": {"height_A": -0.94, "neighbours_A": {"N": [2.0]}, "next_atom_beyond_those_A": 2.64, "Voronoi_volume_A3": 13.0}, "nearest_atom_to_that_site_now_A": 1.95, "Cu_to_that_A": 2.9, "over_the_lowest_form_eV": {"r²SCAN": 0.84}}], "lowest_form_over_the_lowest_state_of_Cu_here_eV": {"r²SCAN": 0.45, "PBEsol": 0.74, "RPBE": 0.33}, "main_hops": [{"hop": 1, "between_forms": ["F", "G"], "atoms_that_move_A": [["Cu", 2.88]], "Cu_at_the_top": {"height_A": -0.74, "neighbours_A": {"N": [2.02, 2.37], "Rh": [2.39, 2.42, 2.52]}, "next_atom_beyond_those_A": 2.76, "Voronoi_volume_A3": 14.9, "Bader_charge_e": 0.52}, "top_over_its_two_ends_eV": {"r²SCAN": [0.91, 0.61]}, "top_over_the_lowest_form_eV": {"r²SCAN": 1.45}}, {"hop": 2, "between_forms": ["D", "E"], "atoms_that_move_A": [["Rh", 2.68]], "Rh_at_the_top": {"height_A": -0.97, "neighbours_A": {"N": [2.01]}, "next_atom_beyond_those_A": 2.45, "Voronoi_volume_A3": 16.0, "Bader_charge_e": 0.23}, "top_over_its_two_ends_eV": {"r²SCAN": [1.23, 1.15]}, "top_over_the_lowest_form_eV": {"r²SCAN": 1.54}}], "lowest_route_along_[-101]": {"hops_in_a_repeat": 30, "repeat_A": {"[-101]": 5.37, "[1-21]": 9.31}, "highest_hop": 2, "migration_barrier_eV": {"r²SCAN": 1.54, "PBEsol": 1.88, "RPBE": 1.38}}, "lowest_route_along_[1-21]": {"hops_in_a_repeat": 30, "repeat_A": {"[-101]": 5.37, "[1-21]": 9.31}, "highest_hop": 2, "migration_barrier_eV": {"r²SCAN": 1.54, "PBEsol": 1.88, "RPBE": 1.38}}}, {"defect": "Cu as an interstitial, or on a site beside an interstitial Rh atom", "not_calculated": "The learned potential put this defect's forms, and any routes that it found, over 1 eV above another's."}], "result": {"in the perfect crystal": {"carried_in_r²SCAN_by": "Cu in place of Rh, with one Rh vacancy", "activation_energy_eV": {"r²SCAN": 3.44, "PBEsol": 3.78, "RPBE": 3.21}}, "along [-101]": {"carried_in_r²SCAN_by": "Cu in place of Rh, with one Rh vacancy", "activation_energy_eV": {"r²SCAN": 1.99, "PBEsol": 2.62, "RPBE": 1.71}}, "along [1-21]": {"carried_in_r²SCAN_by": "Cu in place of Rh, with one Rh vacancy", "activation_energy_eV": {"r²SCAN": 1.99, "PBEsol": 2.62, "RPBE": 1.71}}, "segregation_energy_eV_negative_if_bound": {"r²SCAN": -0.49, "PBEsol": -0.48, "RPBE": -0.46}, "easiest_top_over_the_lowest_state_in_the_perfect_crystal_eV": {"r²SCAN": 1.5, "PBEsol": 2.14, "RPBE": 1.25}, "easiest_direction_less_the_perfect_crystal_eV": {"r²SCAN": -1.45, "PBEsol": -1.16, "RPBE": -1.5}, "agreement": "The methods agree on the sign. In r²SCAN, PBEsol and RPBE the activation energy is lower along the interface. They span 0.34 eV, or 23% of the largest.", "with_the_segregation_energy_counted": {"about": "That difference plus the segregation energy is the change in the activation energy of the flux of Cu, while it's dilute and in equilibrium with the perfect crystal. A strongly bound one soon fills its sites, and then gains less.", "easiest_direction_less_the_perfect_crystal_eV": {"r²SCAN": -1.94, "PBEsol": -1.64, "RPBE": -1.96}, "agreement": "The methods agree on the sign. In r²SCAN, PBEsol and RPBE that flux has a lower activation energy along the interface. They span 0.32 eV, or 16% of the largest."}, "log10_rates": {"about": "The common logarithm of (kT/h) exp(−E/kT), per second, with that activation energy as E. The prefactor is assumed, and entropies and correlation are left out, so it may be off by a few powers of ten.", "at_100_C": {"easiest direction": {"r²SCAN": -14.0, "PBEsol": -22.5, "RPBE": -10.2, "spread": 12.3}, "perfect crystal": {"r²SCAN": -33.6, "PBEsol": -38.2, "RPBE": -30.5, "spread": 7.7}}, "at_400_C": {"easiest direction": {"r²SCAN": -1.8, "PBEsol": -6.5, "RPBE": 0.3, "spread": 6.8}, "perfect crystal": {"r²SCAN": -12.6, "PBEsol": -15.2, "RPBE": -10.9, "spread": 4.3}}}}, "structures": {"of": "Cu in place of Rh, with one Rh vacancy, at the interface, relaxed in r²SCAN", "cell_A": [[10.7495, 0.0, 0.0], [-5.3747, 9.3093, 0.0], [-5.3747, 3.1031, 21.6533]], "interface_at_z_A": 10.83, "symbols": "Ti Ti Ti Ti Ti Ti Ti Ti Ti Ti Ti Ti Ti N N N N N N N N N N N N N Rh Rh Rh Rh Rh Rh Rh Rh Rh Rh Rh Rh Rh Rh Rh Rh N N N N N N N N N N N N N Ti Ti Ti Ti Ti Ti Ti Ti Ti Ti Ti Ti Ti N N N N N N N N N N N N N Ti Ti Ti Ti Ti Ti Ti Ti Ti Ti Ti Ti Ti N N N N N N N N N N N N N Rh Rh Rh Rh Rh Rh Rh Rh Rh Rh Rh Rh Rh Rh Rh Rh Rh Rh Rh Rh Rh Rh Rh Rh Rh Rh Rh Rh Rh Rh Rh Rh Rh Rh Rh Rh Rh Rh Rh Rh Rh Rh Rh Rh Rh Rh Rh Rh Rh Rh Rh Rh Rh Rh Rh Rh Rh Rh Rh Rh Rh Rh Rh Rh Rh Rh Rh Rh Rh Rh Rh Rh Rh Rh Rh Rh Rh Rh Cu", "lowest_form_A": [[-1.63, 6.72, 17.83], [-3.73, 8.83, 17.93], [-4.52, 5.94, 17.79], [-5.84, 10.97, 17.79], [-6.61, 8.07, 17.83], [3.3, 5.22, 17.79], [-2.48, 3.81, 17.78], [-8.7, 10.27, 17.78], [1.26, 7.42, 17.79], [0.38, 4.55, 17.79], [5.37, 3.11, 17.78], [-0.82, 9.6, 17.79], [-2.95, 11.71, 17.83], [-3.28, 7.12, 18.84], [-5.44, 9.3, 18.84], [-6.2, 6.38, 18.72], [-7.46, 11.47, 18.85], [2.49, 8.59, 18.72], [1.65, 5.73, 18.67], [-4.15, 4.29, 18.85], [0.42, 10.74, 18.85], [-0.37, 7.92, 18.72], [-1.25, 5.03, 18.72], [3.7, 3.57, 18.72], [-2.47, 10.08, 18.84], [0.76, 2.89, 18.72], [-5.03, 3.46, 20.6], [-6.44, 5.83, 20.63], [-7.84, 8.12, 20.63], [-9.17, 10.39, 20.6], [-2.36, 3.34, 20.6], [-3.79, 5.76, 20.55], [-5.13, 8.16, 20.62], [-6.36, 10.42, 20.55], [0.4, 3.37, 20.63], [-1.06, 5.63, 20.63], [-2.45, 7.96, 20.62], [-3.61, 10.38, 20.62], [3.08, 3.44, 20.63], [1.65, 5.73, 20.65], [0.23, 7.99, 20.63], [-1.03, 10.32, 20.55], [-2.02, 2.08, 11.68], [-4.13, 4.29, 11.65], [0.4, 10.69, 11.7], [4.55, 6.4, 11.8], [3.68, 3.52, 11.78], [-2.49, 10.01, 11.68], [2.53, 8.54, 11.82], [1.65, 5.71, 11.84], [0.82, 2.85, 11.78], [-5.34, 9.26, 11.72], [-0.4, 7.88, 11.79], [-1.24, 5.02, 11.75], [-3.29, 7.15, 11.67], [-0.84, 3.34, 12.65], [-2.92, 5.48, 12.69], [7.07, 2.59, 12.58], [-4.95, 7.61, 12.74], [4.95, 4.7, 12.66], [4.14, 1.84, 12.73], [-6.97, 9.76, 12.72], [2.92, 6.88, 12.74], [2.05, 4.02, 12.72], [-4.11, 10.48, 12.74], [0.87, 9.04, 12.69], [-0.01, 6.2, 12.71], [-2.07, 8.33, 12.74], [-2.48, 3.79, 14.01], [-4.53, 5.95, 14.05], [5.38, 3.08, 14.02], [-6.6, 8.09, 14.08], [3.31, 5.23, 14.08], [2.47, 2.36, 14.07], [2.07, 10.25, 14.04], [1.24, 7.39, 14.08], [0.41, 4.52, 14.07], [-5.79, 10.95, 14.06], [-0.83, 9.53, 14.06], [-1.66, 6.67, 14.05], [-3.72, 8.81, 14.07], [-1.27, 5.01, 15.25], [-3.3, 7.15, 15.29], [-4.14, 4.27, 15.22], [-5.36, 9.28, 15.29], [-6.18, 6.41, 15.26], [3.72, 3.54, 15.26], [-7.45, 11.46, 15.23], [2.5, 8.6, 15.26], [1.65, 5.72, 15.26], [0.8, 2.84, 15.26], [0.43, 10.74, 15.24], [-0.41, 7.89, 15.26], [-2.49, 10.01, 15.29], [-2.9, 5.47, 16.46], [-4.96, 7.63, 16.5], [4.97, 4.76, 16.45], [-7.04, 9.79, 16.46], [2.9, 6.91, 16.43], [2.06, 4.04, 16.43], [-3.72, 2.62, 16.46], [0.83, 9.07, 16.45], [-0.01, 6.2, 16.43], [-0.84, 3.33, 16.45], [-1.23, 11.21, 16.47], [-2.08, 8.35, 16.5], [-4.14, 10.48, 16.5], [-3.74, 8.85, 1.16], [0.28, 1.88, 1.14], [-1.07, 4.22, 1.16], [-2.4, 6.55, 1.14], [-1.03, 8.86, 1.14], [2.97, 1.84, 1.14], [1.6, 4.18, 1.14], [0.3, 6.56, 1.14], [1.68, 8.85, 1.16], [5.68, 1.86, 1.16], [4.31, 4.16, 1.16], [3.02, 6.5, 1.14], [4.36, 8.85, 1.14], [8.36, 1.88, 1.16], [7.01, 4.19, 1.16], [5.67, 6.5, 1.14], [-2.4, 8.09, 3.33], [1.63, 1.1, 3.33], [0.29, 3.43, 3.34], [-1.05, 5.77, 3.35], [0.29, 8.08, 3.33], [4.32, 1.11, 3.34], [2.97, 3.44, 3.34], [1.63, 5.76, 3.35], [2.98, 8.09, 3.36], [7.01, 1.1, 3.34], [5.66, 3.44, 3.34], [4.32, 5.77, 3.35], [-5.08, 8.09, 3.34], [-1.05, 1.1, 3.34], [-2.4, 3.43, 3.36], [-3.73, 5.77, 3.34], [-1.06, 7.32, 5.54], [-2.4, 9.65, 5.54], [1.62, 2.66, 5.53], [0.28, 4.99, 5.53], [1.63, 7.33, 5.53], [0.28, 9.65, 5.53], [4.32, 2.67, 5.54], [2.98, 5.0, 5.53], [4.32, 7.33, 5.54], [2.97, 9.66, 5.54], [7.0, 2.67, 5.54], [5.67, 5.0, 5.53], [-3.74, 7.33, 5.54], [-5.1, 9.65, 5.55], [-1.07, 2.66, 5.54], [-2.41, 4.99, 5.55], [0.28, 6.54, 7.71], [-1.09, 8.89, 7.73], [2.97, 1.92, 7.71], [1.63, 4.23, 7.72], [2.96, 6.58, 7.72], [1.58, 8.9, 7.72], [5.63, 1.94, 7.73], [4.33, 4.27, 7.72], [5.67, 6.6, 7.73], [4.28, 8.91, 7.74], [8.31, 1.92, 7.78], [-3.72, 4.25, 7.76], [-2.39, 6.54, 7.73], [-3.75, 8.9, 7.72], [0.27, 1.88, 7.76], [-1.06, 4.18, 7.75], [1.63, 5.78, 9.87], [0.2, 8.06, 9.88], [3.07, 3.51, 9.88], [4.34, 5.9, 9.89], [2.88, 8.18, 9.89], [1.45, 10.47, 9.93], [5.74, 3.56, 9.9], [-3.7, 5.78, 9.91], [-5.16, 8.27, 9.93], [-6.61, 10.58, 9.96], [-1.06, 5.66, 9.87], [-2.46, 8.04, 9.93], [-3.64, 10.43, 9.94], [0.38, 3.39, 9.9], [-1.09, 10.44, 9.91]], "top_of_the_easiest_route_A": [[-1.63, 6.72, 17.83], [-3.73, 8.83, 17.93], [-4.52, 5.94, 17.79], [-5.84, 10.97, 17.79], [-6.61, 8.07, 17.83], [3.3, 5.22, 17.79], [-2.48, 3.81, 17.78], [-8.7, 10.27, 17.78], [1.26, 7.42, 17.79], [0.38, 4.55, 17.79], [5.37, 3.11, 17.78], [-0.82, 9.6, 17.79], [-2.95, 11.71, 17.83], [-3.28, 7.12, 18.84], [-5.44, 9.3, 18.84], [-6.2, 6.38, 18.72], [-7.46, 11.47, 18.85], [2.49, 8.59, 18.72], [1.65, 5.73, 18.67], [-4.15, 4.29, 18.85], [0.42, 10.74, 18.85], [-0.37, 7.92, 18.72], [-1.25, 5.03, 18.72], [3.7, 3.57, 18.72], [-2.47, 10.08, 18.84], [0.76, 2.89, 18.72], [-5.03, 3.46, 20.6], [-6.44, 5.83, 20.63], [-7.84, 8.12, 20.63], [-9.17, 10.39, 20.6], [-2.36, 3.34, 20.6], [-3.79, 5.76, 20.55], [-5.13, 8.16, 20.62], [-6.36, 10.42, 20.55], [0.4, 3.37, 20.63], [-1.06, 5.63, 20.63], [-2.45, 7.96, 20.62], [-3.61, 10.38, 20.62], [3.08, 3.44, 20.63], [1.65, 5.73, 20.65], [0.23, 7.99, 20.63], [-1.03, 10.32, 20.55], [-2.06, 2.15, 11.69], [-4.21, 4.28, 11.76], [0.36, 10.69, 11.7], [4.52, 6.41, 11.8], [3.65, 3.53, 11.81], [-2.53, 9.98, 11.78], [2.49, 8.55, 11.79], [1.62, 5.71, 11.84], [0.79, 2.85, 11.78], [-5.41, 9.27, 11.66], [-0.45, 7.87, 11.77], [-1.28, 5.04, 11.77], [-3.36, 7.12, 11.72], [-0.87, 3.37, 12.69], [-2.98, 5.47, 12.7], [6.99, 2.58, 12.65], [-5.0, 7.62, 12.73], [4.89, 4.72, 12.72], [4.08, 1.84, 12.75], [-7.03, 9.78, 12.71], [2.88, 6.9, 12.72], [2.01, 4.03, 12.72], [-4.18, 10.48, 12.68], [0.82, 9.03, 12.69], [-0.04, 6.22, 12.71], [-2.13, 8.3, 12.69], [-2.51, 3.8, 14.03], [-4.57, 5.96, 14.07], [5.35, 3.08, 14.05], [-6.63, 8.11, 14.07], [3.28, 5.24, 14.09], [2.44, 2.36, 14.07], [2.04, 10.26, 14.03], [1.21, 7.39, 14.08], [0.38, 4.52, 14.08], [-5.81, 10.96, 14.05], [-0.86, 9.53, 14.07], [-1.68, 6.68, 14.07], [-3.75, 8.81, 14.06], [-1.28, 5.0, 15.26], [-3.32, 7.16, 15.29], [-4.16, 4.27, 15.24], [-5.39, 9.29, 15.28], [-6.21, 6.42, 15.27], [3.7, 3.54, 15.27], [-7.47, 11.46, 15.24], [2.48, 8.6, 15.26], [1.63, 5.72, 15.26], [0.79, 2.84, 15.26], [0.41, 10.74, 15.24], [-0.44, 7.89, 15.26], [-2.52, 10.0, 15.29], [-2.92, 5.48, 16.47], [-4.97, 7.64, 16.49], [4.95, 4.76, 16.46], [-7.05, 9.79, 16.47], [2.88, 6.92, 16.43], [2.04, 4.04, 16.43], [-3.74, 2.62, 16.47], [0.81, 9.07, 16.45], [-0.02, 6.2, 16.43], [-0.86, 3.33, 16.45], [-1.25, 11.21, 16.47], [-2.09, 8.35, 16.5], [-4.15, 10.48, 16.5], [-3.72, 8.85, 1.15], [0.3, 1.87, 1.14], [-1.05, 4.22, 1.16], [-2.38, 6.54, 1.13], [-1.01, 8.86, 1.14], [2.99, 1.84, 1.14], [1.63, 4.18, 1.13], [0.32, 6.56, 1.13], [1.7, 8.86, 1.16], [5.7, 1.86, 1.16], [4.34, 4.15, 1.16], [3.04, 6.5, 1.13], [4.38, 8.85, 1.14], [8.38, 1.87, 1.16], [7.03, 4.18, 1.16], [5.69, 6.5, 1.14], [-2.36, 8.08, 3.32], [1.66, 1.1, 3.32], [0.34, 3.43, 3.32], [-1.0, 5.77, 3.34], [0.33, 8.08, 3.32], [4.35, 1.1, 3.34], [3.01, 3.43, 3.34], [1.67, 5.76, 3.33], [3.01, 8.07, 3.33], [7.04, 1.1, 3.36], [5.7, 3.43, 3.36], [4.36, 5.75, 3.32], [-5.05, 8.07, 3.32], [-1.01, 1.09, 3.33], [-2.34, 3.44, 3.36], [-3.69, 5.75, 3.32], [-1.01, 7.34, 5.53], [-2.36, 9.65, 5.52], [1.68, 2.65, 5.53], [0.34, 4.98, 5.53], [1.68, 7.32, 5.52], [0.32, 9.65, 5.53], [4.37, 2.66, 5.55], [3.03, 4.98, 5.52], [4.37, 7.31, 5.52], [3.02, 9.64, 5.53], [7.07, 2.67, 5.53], [5.72, 4.99, 5.53], [-3.69, 7.31, 5.5], [-5.04, 9.64, 5.52], [-1.0, 2.65, 5.53], [-2.34, 4.99, 5.53], [0.33, 6.55, 7.72], [-1.06, 8.91, 7.74], [3.04, 1.88, 7.78], [1.71, 4.2, 7.72], [3.02, 6.55, 7.7], [1.63, 8.87, 7.7], [5.76, 1.96, 7.7], [4.41, 4.25, 7.72], [5.74, 6.56, 7.7], [4.35, 8.85, 7.72], [8.45, 1.86, 7.72], [-3.61, 4.28, 7.74], [-2.31, 6.58, 7.72], [-3.74, 8.83, 7.64], [0.37, 1.84, 7.72], [-0.95, 4.19, 7.72], [1.68, 5.76, 9.86], [0.14, 8.1, 9.88], [-0.73, 10.71, 9.98], [3.15, 3.53, 9.88], [4.39, 5.92, 9.87], [2.86, 8.11, 9.87], [1.73, 10.48, 9.82], [5.9, 3.73, 9.94], [-3.56, 6.16, 9.93], [-6.37, 10.34, 9.99], [-2.21, 3.35, 9.89], [-0.98, 5.65, 9.88], [-2.88, 9.53, 9.85], [0.49, 3.3, 9.87], [-5.11, 8.19, 9.89]]}, "run_times": ["search for forms and paths on the learned potential PET-MAD, 12 runs (107 to 187 atoms): 2 to 1,201 s each on 8 vCPUs (AMD EPYC, Intel Xeon).", "search for forms and paths on the learned potential PET-MAD, 2 runs (186 to 188 atoms): 3,868 to 11,410 s each on 16 vCPUs (AMD EPYC).", "force constants on the learned potential PET-MAD, from which DFT's optimiser starts, 11 runs (186 to 187 atoms): 68 to 337 s each on 8 vCPUs (AMD EPYC, Intel Xeon).", "r²SCAN relaxations of forms, paths and saddles in the DFT code, 12 runs (186 to 187 atoms): 26 to 150 s each on one H100.", "r²SCAN single point, with a search for lower electronic states, in the DFT code, 12 runs (108 to 187 atoms): 38 to 99 s each on one H100.", "PBEsol stresses of the perfect crystal, for its lattice, in the DFT code (1 atoms): 6 s on 16 vCPUs (AMD EPYC).", "PBEsol single point, with a search for lower electronic states, in the DFT code, 8 runs (107 to 187 atoms): 23 to 62 s each on one H100.", "RPBE stresses of the perfect crystal, for its lattice, in the DFT code (1 atoms): 5 s on 16 vCPUs (AMD EPYC).", "RPBE single point, with a search for lower electronic states, in the DFT code, 8 runs (107 to 187 atoms): 24 to 46 s each on one H100.", "r²SCAN single point, with a search for lower electronic states, in the DFT code (187 atoms): 118 s on one H200.", "PBEsol single point, with a search for lower electronic states, in the DFT code, 2 runs (108 to 187 atoms): 21 to 64 s each on one H200.", "RPBE single point, with a search for lower electronic states, in the DFT code, 2 runs (108 to 187 atoms): 22 to 79 s each on one H200.", "r²SCAN relaxations of forms, paths and saddles in the DFT code, 6 runs (107 to 108 atoms): 227 to 617 s each on 8 vCPUs (AMD EPYC, Intel Xeon).", "r²SCAN single point, with a search for lower electronic states, in the DFT code, 6 runs (107 atoms): 373 to 785 s each on 16 vCPUs (AMD EPYC, Intel Xeon)."]}